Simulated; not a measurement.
{"property": "ideal shear strength", "host": "AlN", "load": "shear on (1 0 -1 0) along [-1 2 -1 0]", "guest": "Y on 1 of 4 Al sites", "cell": "Al3YN4", "series": ["The ideal strength of wurtzite AlN in shear on (1 0 -1 0) along [-1 2 -1 0], with a guest on 1 of 4 Al sites", "The ideal strength of wurtzite AlN in shear on (1 0 -1 0) along [-1 2 -1 0], by its share of Y on Al sites"], "definition": "The crystal's (1 0 -1 0) planes, whose normal is z, are sheared evenly towards [-1 2 -1 0], which is x, with its atoms and the other five stresses relaxed. The guests form an ordered, neutral superlattice in which they fill whole (0 0 0 1) planes, whether or not so much would dissolve. Its planes of guests can set the peak, so a random solution's strength may be quite different. The ideal strength is the first peak of the true stress against the engineering strain, along a path that keeps the cell's periodicity and the symmetry that the load leaves. It is an upper bound for a crystal with no defects, and real ones usually fail far below it.", "method": "r²SCAN, PBEsol and RPBE each relaxed the crystal and followed its own path, in VASP 6.6.1 (a patched build), in a cell of 8 atoms with 972 k-points and Gaussian smearing of 0.1 eV. All values are from plane waves to 600 eV and the PAW datasets Al, Y_sv and N_GW_new. Stresses were corrected for the basis's Pulay stress. An optimiser of ours relaxed whatever the load's symmetry leaves free, until what was left should change the stress by about 1% or 0.02 GPa, though a point, even the peak, can be some 6% high where the crystal is about to give way. The highest point was then nudged, within that symmetry, and relaxed again more tightly. A fall of under 2% or 0.1 GPa isn't counted as a peak. The peak is the highest calculated point, so its strain can be off by half a step, and its stress can be about 2% low. HSE06 is a single point at r²SCAN's peak, on 36 k-points. Its stress is the slope of its energy along that path, with r²SCAN's change to the finer mesh added, so it only estimates its own peak. The runs had no spin. With no load, the cell was also relaxed from a shake, which lowered it by 0.36 eV and was kept. It was then relaxed with each unlike bond of the guest pulled open by 1 Å, which led to a form that is 0.05 eV lower, and was kept. The pure host's path, on its own usual k-mesh, was tested near its highest stress, and further back if it was unstable there. The test took the phonons by finite displacements (Phonopy), at the 8 wavevectors of a supercell of 32 atoms with 64 k-points, and long waves in every direction from the elastic constants under that stress. It misses instabilities at other wavevectors, and any that has healed by that strain. Wavevectors are in the conventional cell's reciprocal vectors. Gaps are those on the k-mesh. There is no spin–orbit coupling, zero-point motion or temperature.", "known_errors": "Values of this sort haven't been checked against measurements. In a sample of cases, a finer k-mesh with less smearing moved most peaks by under 1%, but several metals' by up to 7%. Where a curve pauses, the mesh can also decide whether that pause counts as the first peak, and so change the value severalfold. Single points in a second code, our DFT code, on the same structures gave most peak stresses within 2%, and all over 1 GPa within 6%. Where PBEsol's peak was estimated in the same way as HSE06's, as a test, it missed that functional's own by 1% at the median, but by over 10% in a few cases. ", "doubts": ["Some of these results are doubtful; see the notes after them."], "how_the_path_ends": {"r2SCAN, PBEsol and RPBE": "The stress passes through a smooth peak."}, "earlier_instability": "Whether a distortion that the path forbids sets in earlier wasn't tested. In r²SCAN, in the pure host, no tested phonon or long wave is clearly unstable at a strain of 21.0%, where the stress is 99% of its highest.", "pure_host_peak_stress_on_the_same_k_points_GPa": {"r2SCAN": 19.9, "PBEsol": 16.8, "RPBE": 18.0}, "agreement_on_the_change": "The methods agree on the sign. They span 3.9 percentage points, or 15% of their mean size.", "unstrained_crystal": {"space_group": "P3m1 (156)", "conventional_cell_to_which_the_indices_refer_as_a_mean_over_the_supercell": {"r2SCAN": {"a_ang": 3.208, "c_ang": 5.265, "gamma": 120.0}, "PBEsol": {"a_ang": 3.207, "c_ang": 5.258, "gamma": 120.0}, "RPBE": {"a_ang": 3.251, "c_ang": 5.325, "gamma": 120.0}}, "volume_that_the_guest_adds_good_to_about_1_r2SCAN_ang3": 10.8, "structure_r2SCAN": {"cell_ang": [[-1.604, 0.0, 2.778], [3.208, 0.0, 0.0], [0.0, 10.529, 0.0]], "atoms_ang": ["Al 0.000 2.808 1.621", "N 1.604 2.116 0.695", "N 0.000 4.667 1.621", "Al 1.604 5.278 0.695", "Al 0.000 7.755 1.621", "N 1.604 7.141 0.695", "N 0.000 9.609 1.621", "Y 1.604 10.682 2.547"]}}, "path_r2SCAN": {"columns": ["strain_percent", "stress_GPa", "energy_meV_per_atom", "volume_change_percent", "strain_along_z_percent", "the_Al–N_bond_that_stretches_most_ang", "gap_eV"], "rows": ["0.0 | 0.0 | 0.0 | 0.0 | 0.0 | 1.977 | 3.1", "1.4 | 1.57 | 0.8 | 0.0 | 0.0 | 1.985 | 3.06", "3.5 | 3.88 | 5.0 | 0.0 | 0.1 | 1.996 | 2.99", "7.0 | 7.46 | 19.7 | 0.0 | 0.5 | 2.014 | 2.82", "10.5 | 10.5 | 42.9 | 0.0 | 1.0 | 2.03 | 2.65", "14.0 | 12.8 | 73.1 | -0.1 | 1.7 | 2.044 | 2.5", "17.5 | 14.2 | 108.3 | -0.3 | 2.5 | 2.054 | 2.4", "24.5 | 14.1 | 183.5 | -1.4 | 3.8 | 2.061 | 2.15"]}, "at_the_highest_stress_r2SCAN": {"space_group": "P1 (1)", "stresses_xx_yy_zz_yz_xz_xy_GPa_tension_positive": [0.01, 0.0, 0.02, 0.0, 14.6, 0.01], "bonds_in_the_cell_with_their_lengths_unstrained_and_here_ang": ["1 Y–N: 2.14 to 2.23", "1 Al–N: 1.98 to 2.06", "2 Al–N: 1.95 to 2.02", "1 Al–N: 1.98 to 2.03", "2 Al–N: 1.95 to 1.99", "2 Al–N: 1.86 to 1.86", "1 Al–N: 1.85 to 1.85", "1 Y–N: 2.14 to 2.13", "1 Y–N: 2.14 to 2.12", "2 Al–N: 1.95 to 1.90", "1 Al–N: 1.98 to 1.88"], "structure": {"cell_ang": [[-0.973, 0.081, 2.868], [3.113, 0.0, 0.0], [-0.26, 10.433, 0.0]], "atoms_ang": ["Al 0.266 2.837 1.722", "N 1.710 2.149 0.730", "N 0.156 4.692 1.737", "Al 1.638 5.246 0.685", "Al 0.239 7.721 1.597", "N 1.717 7.104 0.580", "N 0.059 9.564 1.663", "Y 1.538 10.610 2.755"]}}, "gaps_there_on_HSE06's_mesh_eV": {"HSE06": 2.88, "r2SCAN": 2.3}, "notes_on_the_results": {"doubts": ["The guest's cell distorts with no load, and only one of that distortion's orientations to the load was followed."]}, "run_times": ["r²SCAN relaxation of the crystal, in VASP, 4 runs (4 to 8 atoms): 35 to 2,191 s each on 16 vCPUs (AMD EPYC, Intel Xeon).", "r²SCAN relaxations of the crystal with its guest, in VASP, 2 runs (8 atoms): 657 to 1,989 s each on 16 vCPUs (AMD EPYC).", "r²SCAN relaxations along the path, in VASP, 7 runs (4 to 8 atoms): 263 to 1,625 s each on 16 vCPUs (AMD EPYC, Intel Xeon).", "r²SCAN phonons and stiffness of the unstrained crystal, in VASP (32 atoms): 849 s on 32 vCPUs (AMD EPYC).", "r²SCAN phonons and stiffness of the strained crystal, in VASP (32 atoms): 3,470 s on 32 vCPUs (AMD EPYC).", "HSE06 single point at the peak, in VASP (8 atoms): 415 s on 32 vCPUs (AMD EPYC).", "r²SCAN single point at the peak, in VASP (8 atoms): 24 s on 16 vCPUs (Intel Xeon).", "PBEsol relaxation of the crystal, in VASP, 2 runs (4 to 8 atoms): 30 to 149 s each on 16 vCPUs (AMD EPYC, Intel Xeon).", "PBEsol relaxations along the path, in VASP, 3 runs (4 to 8 atoms): 404 to 1,275 s each on 16 vCPUs (AMD EPYC, Intel Xeon).", "RPBE relaxation of the crystal, in VASP, 2 runs (4 to 8 atoms): 31 to 136 s each on 16 vCPUs (Intel Xeon).", "RPBE relaxations along the path, in VASP, 3 runs (4 to 8 atoms): 653 to 1,227 s each on 16 vCPUs (AMD EPYC)."]}